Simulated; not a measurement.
{"material": "F-43m InSb(111)A on P6₃/mmc Al₅C₃N(0001)", "family": "junctions of semiconductors and insulators", "design": {"substrate": "Al5C3N", "film": "InSb", "fit": 1}, "method": "One abrupt interface between two stoichiometric slabs in vacuum, at 0 K, with the film strained to the substrate. Indices are on the axes of each space group's standard setting. Each crystal was relaxed beforehand in r²SCAN+rVV10 in VASP. The learned potential PET-MAD ranked its faces and endings, and with D3 chose the arrangement, and but for magnetic metals and some other magnets set the film's thinning and inner displacements and each slab's far face, which DFT holds as they are. r²SCAN+rVV10 in our DFT code (PAW, 480 eV, dipole correction) relaxed up to 6 Å on each side of the interface, and the same atoms of each slab alone, for up to three pairs of endings. The values are those of the pair with the highest work of separation less the cost of its two cuts, which is the potential's less what the bare slabs gain in DFT. Band edges are those of the unstrained bulk crystals in HSE06, plus any spin–orbit shift, lined up by the atoms' potentials in each slab's middle, and followed to the interface along any field there. The spin–orbit shifts of InSb are HSE06's own, on that build. They're how far the whole zone's edges move, against the mean potential, when the coupling is turned on. A bare slab's levels follow its field only until a band edge reaches the Fermi level, but the dipole follows it all the way, as the joined cell's levels do.", "check_against_measurements": {"summary": "The valence offsets were compared with published measurements on 103 pairs, whatever face was measured, and the conduction offsets on 40, many of them derived from measured gaps. They were 0.91 and 0.93 eV off (root mean square). Half of the valence offsets were within 0.38 eV, but 19 missed by over 1 eV, and the worst by 3.9 eV. Sorted afterwards, those with a face that is said to be made neutral by a partly filled plane, or with a warning of a field, did no better than predicting no change, and those with a gap of over 6 eV were about 1.2 eV off. The work and the dipole are unchecked. About a fifth of the library was added after this comparison: most of its magnets, ordered alloys and semimetals, every crystal of over 24 atoms, and those with Pr, Nd or a noble gas.", "properties": {"valence offset": {"bar": "missed, with a mean error in a change of 0.92 eV, against a bar of 0.35 and 1.76 for predicting no change", "least_change_taken_as_resolved": "0.95 eV"}, "conduction offset": {"bar": "missed, with a mean error in a change of 0.70 eV, against a bar of 0.35 and 1.42 for predicting no change", "least_change_taken_as_resolved": "0.95 eV"}}}, "known_limit": "Our DFT code often warns that a k-mesh, which is shifted off Γ, lacks the crystal's symmetry. For 107 bulk crystals with that warning, the HSE06 gaps were within 0.1 eV of VASP's. Its effect on the slabs is untested.", "warnings": ["Nothing tests how far the two crystals would react in time, or whether this interface could be grown. Other faces, endings or oxygen contents can give very different values."], "caution": "Some of these results are doubtful; see the notes after them.", "substrate": {"formula": "Al5C3N", "space_group": "P6_3/mmc", "lattice_lengths_A": [3.322, 3.322, 20.757], "face": "(0001)", "cells_in_the_ending": 1, "outer_planes_before_relaxing": "AlC, Al at 2.2 Å", "on_the_relaxed_bare_face": "each element's outermost atom lies at a depth of 0.0 Å for Al, 0.2 Å for C and 8.4 Å for N", "hse06_gap_eV": 2.3, "r2scan_rvv10_gap_without_spin_orbit_coupling_eV": 1.8, "spin_orbit_coupling_included": false, "bare_ionisation_energy_eV": 4.83, "bare_electron_affinity_eV": 2.53}, "film": {"formula": "InSb", "space_group": "F-43m", "lattice_lengths_A": [6.528, 6.528, 6.528], "face": "(111)A", "cells_in_the_ending": 4, "outer_planes_before_relaxing": "In₃, Sb₄ at 0.9 Å", "on_the_relaxed_bare_face": "each element's outermost atom lies at a depth of 0.0 Å for In and 0.0 Å for Sb", "note": "The lattice lengths are the unstrained crystal's, and the bare levels the strained film's.", "hse06_gap_eV": 0.06, "r2scan_rvv10_gap_without_spin_orbit_coupling_eV": 0.09, "spin_orbit_coupling_included": true, "bare_ionisation_energy_eV": null, "bare_electron_affinity_eV": null}, "fit": "4 cells of InSb(111)A on 7 of Al₅C₃N(0001), with [01-1] along [5-4-10], in 66.9 Å² and 174 atoms; the film is strained by −4.8% and −4.8% in the plane and +3.3% along its normal", "values": {"valence_offset_eV": 1.56, "conduction_offset_eV": -0.68, "work_of_separation_J_per_m2": 0.57, "shortest_distance_across_A": 2.67, "interface_dipole_eV": 0.78, "alignment": "straddling (type I), with the lower conduction edge in InSb and the higher valence edge in InSb"}, "standard_errors": {}, "definitions": {"valence_offset_eV": "The film's valence edge less the substrate's.", "conduction_offset_eV": "The film's conduction edge less the substrate's.", "work_of_separation_J_per_m2": "The energy to part the interface into two relaxed slabs, with the film still strained.", "shortest_distance_across_A": "The shortest distance between an atom of the substrate and one of the film.", "interface_dipole_eV": "How far joining raises the film's levels against the substrate's, from where a common vacuum level puts them."}, "search": ["the learned potential PET-MAD, with D3's dispersion, relaxed 64 placings of 4 pairs of endings, and has a work of separation of 0.60 J/m² for this one", "Al₅C₃N ends, before relaxing and in one cell of its face, in AlC, Al at 2.2 Å", "InSb(111)A is made neutral by a partly filled outer plane, and ends, before relaxing and in 4 cells of its face, in In₃, Sb₄ at 0.9 Å"], "other_endings": ["in the same DFT with Al₅C₃N ending in AlN, AlC at 2.1 Å, which ranks 0.17 J/m² behind: valence offset +1.73 eV, conduction offset −0.51 eV, dipole +0.51 eV and work of separation 0.40 J/m², with a bare ionisation energy of 5.27 eV for Al₅C₃N and In–N nearest across (its joined cell's furthest atom, of In, moved 0.91 Å; less sure, for a field in a slab, next to no gap in the joined cell and states deep in a bare slab's gap)", "in the same DFT with InSb ending in Sb, In₄ at 2.8 Å, which ranks 0.21 J/m² behind: valence offset +1.31 eV, conduction offset −0.92 eV, dipole +1.04 eV and work of separation 0.48 J/m², with Sb–C nearest across (its joined cell's furthest atom, of Sb, moved 2.76 Å; less sure, for a field in a slab, next to no gap in the joined cell, a rearranged joined cell and a rearranged bare slab)"], "bonding": "shortest distance across 2.67 Å (In–C, the film's atom first); contacts within 1.17 times their covalent radii and 0.7 Å of both atoms' shortest: In–Al 4.5 per nm² at 2.92–2.99 Å", "structure": {"cell_A": [[-1.661, 8.631, 0.0], [-6.645, -5.754, 0.0], [0.0, 0.0, 57.6]], "symbols": "Al N Al C Al C Al C Al Al N Al C Al C Al C Al Al N Al C Al C Al C Al Al N Al C Al C Al C Al Al N Al C Al C Al C Al Al N Al C Al C Al C Al Al N Al C Al C Al C Al Al N Al C Al C Al C Al Al N Al C Al C Al C Al Al N Al C Al C Al C Al Al N Al C Al C Al C Al Al N Al C Al C Al C Al Al N Al C Al C Al C Al Al N Al C Al C Al C Al In Sb Sb Sb Sb In In In In Sb Sb Sb Sb In In In In Sb Sb Sb Sb In In In In Sb Sb Sb Sb In In In In Sb Sb Sb Sb In In In In Sb Sb Sb Sb In In In", "substrate_atoms": 126, "positions_from_the_learned_potential_A": [[-3.32, -1.92, 7.21], [-4.98, -2.88, 7.07], [-4.98, -2.88, 9.1], [-3.32, -1.92, 9.42], [-3.32, -1.92, 11.33], [-4.98, -2.88, 12.32], [-4.98, -0.96, 13.31], [-4.98, -0.96, 15.23], [-4.98, -2.88, 15.52], [-4.98, -0.96, 17.51], [-4.98, -2.88, 17.51], [-4.98, -2.88, 19.5], [-4.98, -0.96, 19.79], [-4.97, -0.96, 21.71], [-4.97, -2.86, 22.69], [-3.32, -1.95, 23.73], [-3.35, -1.94, 25.74], [-5.06, -2.92, 25.78], [-4.98, 0.96, 7.21], [-6.64, -0.0, 7.07], [-6.64, -0.0, 9.1], [-4.98, 0.96, 9.42], [-4.98, 0.96, 11.33], [-6.64, 0.0, 12.32], [-6.64, 1.92, 13.31], [-6.64, 1.92, 15.23], [-6.64, 0.0, 15.52], [-6.64, 1.92, 17.51], [-6.64, 0.0, 17.51], [-6.64, 0.0, 19.5], [-6.64, 1.92, 19.79], [-6.63, 1.89, 21.69], [-6.64, 0.0, 22.7], [-5.01, 0.97, 23.73], [-4.99, 0.99, 25.74], [-6.67, -0.03, 26.0], [-1.66, 0.96, 7.21], [-3.32, -0.0, 7.07], [-3.32, -0.0, 9.1], [-1.66, 0.96, 9.42], [-1.66, 0.96, 11.33], [-3.32, 0.0, 12.32], [-3.32, 1.92, 13.31], [-3.32, 1.92, 15.23], [-3.32, 0.0, 15.52], [-3.32, 1.92, 17.51], [-3.32, 0.0, 17.51], [-3.32, 0.0, 19.5], [-3.32, 1.92, 19.79], [-3.33, 1.91, 21.71], [-3.32, 0.0, 22.79], [-1.64, 0.98, 23.73], [-1.63, 0.95, 25.74], [-3.32, 0.0, 25.86], [-3.32, 3.83, 7.21], [-4.98, 2.87, 7.07], [-4.98, 2.87, 9.1], [-3.32, 3.83, 9.42], [-3.32, 3.84, 11.33], [-4.98, 2.88, 12.32], [-4.98, 4.8, 13.31], [-4.98, 4.8, 15.23], [-4.98, 2.88, 15.52], [-4.98, 4.8, 17.51], [-4.98, 2.88, 17.51], [-4.98, 2.88, 19.5], [-4.98, 4.8, 19.79], [-4.97, 4.81, 21.69], [-4.97, 2.86, 22.69], [-3.3, 3.86, 23.67], [-3.32, 3.86, 25.6], [-4.98, 2.97, 25.78], [-6.64, 3.83, 7.21], [-8.3, 2.87, 7.07], [-8.3, 2.87, 9.1], [-6.64, 3.83, 9.42], [-6.64, 3.84, 11.33], [0.0, 0.0, 12.32], [-6.64, -3.84, 13.31], [-6.64, -3.84, 15.23], [0.0, 0.0, 15.52], [-6.64, -3.84, 17.51], [0.0, 0.0, 17.51], [0.0, 0.0, 19.5], [-6.64, -3.84, 19.79], [-6.67, -3.83, 21.69], [-0.02, 0.0, 22.69], [-6.64, 3.84, 23.57], [-6.64, 3.84, 25.46], [-8.23, 2.83, 25.78], [-6.64, -1.92, 7.21], [-1.66, 2.87, 7.07], [-1.66, 2.87, 9.1], [-6.64, -1.92, 9.42], [-6.64, -1.92, 11.33], [-1.66, 2.88, 12.32], [-1.66, 4.8, 13.31], [-1.66, 4.8, 15.23], [-1.66, 2.88, 15.52], [-1.66, 4.8, 17.51], [-1.66, 2.88, 17.51], [-1.66, 2.88, 19.5], [-1.66, 4.8, 19.79], [-1.66, 4.8, 21.69], [-1.66, 2.87, 22.7], [-6.67, -1.9, 23.67], [-6.67, -1.93, 25.6], [-1.68, 2.92, 26.0], [-1.66, 6.71, 7.21], [-3.32, 5.75, 7.07], [-3.32, 5.75, 9.1], [-1.66, 6.71, 9.42], [-1.66, 6.71, 11.33], [-3.32, 5.75, 12.32], [-1.66, -0.96, 13.31], [-1.66, -0.96, 15.23], [-3.32, 5.75, 15.52], [-1.66, -0.96, 17.51], [-3.32, 5.75, 17.51], [-3.32, 5.75, 19.5], [-1.66, -0.96, 19.79], [-1.66, -0.95, 21.71], [-3.33, 5.76, 22.7], [-1.66, 6.68, 23.67], [-1.64, 6.7, 25.6], [-3.28, 5.75, 26.0], [-4.12, 4.29, 50.53], [-1.66, 4.78, 48.43], [-4.12, -2.43, 48.43], [-4.95, 1.93, 48.42], [-0.82, 0.46, 48.6], [-7.5, 1.47, 47.32], [-3.24, -0.01, 47.31], [-4.13, 4.31, 47.18], [-6.65, -2.96, 47.32], [-7.47, 1.43, 44.44], [-3.31, -0.01, 44.44], [-4.14, 4.31, 44.44], [-6.64, -2.88, 44.44], [-6.64, 3.83, 43.37], [-2.48, 2.39, 43.37], [-3.31, 6.71, 43.37], [-5.81, -0.49, 43.37], [-6.64, 3.83, 40.55], [-2.48, 2.39, 40.55], [-3.31, 6.71, 40.55], [-5.81, -0.48, 40.55], [-4.14, -2.4, 39.47], [-1.65, 4.79, 39.47], [-0.82, 0.47, 39.47], [-4.98, 1.91, 39.47], [-4.14, -2.4, 36.66], [-1.65, 4.79, 36.66], [-0.82, 0.47, 36.66], [-4.98, 1.91, 36.66], [-3.31, -0.01, 35.58], [-7.47, 1.43, 35.58], [-6.64, -2.88, 35.58], [-4.14, 4.31, 35.58], [-3.3, -0.0, 32.75], [-7.47, 1.48, 32.8], [-6.59, -2.89, 32.8], [-4.18, 4.28, 32.8], [-2.44, 2.42, 31.72], [-6.64, 3.84, 31.58], [-5.83, -0.46, 31.72], [-3.31, 6.66, 31.72], [-2.55, 2.95, 28.95], [-6.65, 3.83, 28.73], [-6.26, -0.81, 28.95], [-2.81, 6.48, 28.95], [-3.84, -2.19, 28.35], [-4.94, 1.54, 28.35], [-1.18, 0.63, 28.35]], "relaxed_positions_A": [[-3.32, -1.92, 7.21], [-4.98, -2.88, 7.07], [-4.98, -2.88, 9.1], [-3.32, -1.92, 9.42], [-3.32, -1.92, 11.33], [-4.98, -2.88, 12.32], [-4.98, -0.96, 13.31], [-4.98, -0.96, 15.23], [-4.98, -2.88, 15.52], [-4.98, -0.96, 17.51], [-4.98, -2.88, 17.51], [-4.98, -2.88, 19.5], [-4.98, -0.96, 19.79], [-4.98, -0.96, 21.72], [-4.97, -2.86, 22.69], [-3.32, -1.94, 23.75], [-3.35, -1.94, 25.74], [-5.06, -2.92, 25.8], [-4.98, 0.96, 7.21], [-6.64, -0.0, 7.07], [-6.64, -0.0, 9.1], [-4.98, 0.96, 9.42], [-4.98, 0.96, 11.33], [-6.64, 0.0, 12.32], [-6.64, 1.92, 13.31], [-6.64, 1.92, 15.23], [-6.64, 0.0, 15.52], [-6.64, 1.92, 17.51], [-6.64, 0.0, 17.51], [-6.64, 0.0, 19.5], [-6.64, 1.92, 19.79], [-6.63, 1.89, 21.7], [-6.64, 0.0, 22.7], [-5.0, 0.97, 23.74], [-4.99, 0.99, 25.73], [-6.66, -0.03, 26.03], [-1.66, 0.96, 7.21], [-3.32, -0.0, 7.07], [-3.32, -0.0, 9.1], [-1.66, 0.96, 9.42], [-1.66, 0.96, 11.33], [-3.32, 0.0, 12.32], [-3.32, 1.92, 13.31], [-3.32, 1.92, 15.23], [-3.32, 0.0, 15.52], [-3.32, 1.92, 17.51], [-3.32, 0.0, 17.51], [-3.32, 0.0, 19.5], [-3.32, 1.92, 19.79], [-3.33, 1.92, 21.72], [-3.32, -0.0, 22.78], [-1.64, 0.97, 23.75], [-1.63, 0.95, 25.75], [-3.33, 0.0, 25.9], [-3.32, 3.83, 7.21], [-4.98, 2.87, 7.07], [-4.98, 2.87, 9.1], [-3.32, 3.83, 9.42], [-3.32, 3.84, 11.33], [-4.98, 2.88, 12.32], [-4.98, 4.8, 13.31], [-4.98, 4.8, 15.23], [-4.98, 2.88, 15.52], [-4.98, 4.8, 17.51], [-4.98, 2.88, 17.51], [-4.98, 2.88, 19.5], [-4.98, 4.8, 19.79], [-4.97, 4.82, 21.7], [-4.98, 2.86, 22.68], [-3.31, 3.85, 23.69], [-3.32, 3.86, 25.6], [-4.99, 2.96, 25.81], [-6.64, 3.83, 7.21], [-8.3, 2.87, 7.07], [-8.3, 2.87, 9.1], [-6.64, 3.83, 9.42], [-6.64, 3.84, 11.33], [0.0, 0.0, 12.32], [-6.64, -3.84, 13.31], [-6.64, -3.84, 15.23], [0.0, 0.0, 15.52], [-6.64, -3.84, 17.51], [0.0, 0.0, 17.51], [0.0, 0.0, 19.5], [-6.64, -3.84, 19.79], [-6.67, -3.83, 21.7], [-0.02, 0.0, 22.69], [-6.65, 3.83, 23.59], [-6.65, 3.84, 25.47], [-8.23, 2.84, 25.83], [-6.64, -1.92, 7.21], [-1.66, 2.87, 7.07], [-1.66, 2.87, 9.1], [-6.64, -1.92, 9.42], [-6.64, -1.92, 11.33], [-1.66, 2.88, 12.32], [-1.66, 4.8, 13.31], [-1.66, 4.8, 15.23], [-1.66, 2.88, 15.52], [-1.66, 4.8, 17.51], [-1.66, 2.88, 17.51], [-1.66, 2.88, 19.5], [-1.66, 4.8, 19.79], [-1.66, 4.8, 21.7], [-1.67, 2.87, 22.7], [-6.68, -1.91, 23.69], [-6.67, -1.92, 25.6], [-1.68, 2.92, 26.02], [-1.66, 6.71, 7.21], [-3.32, 5.75, 7.07], [-3.32, 5.75, 9.1], [-1.66, 6.71, 9.42], [-1.66, 6.71, 11.33], [-3.32, 5.75, 12.32], [-1.66, -0.96, 13.31], [-1.66, -0.96, 15.23], [-3.32, 5.75, 15.52], [-1.66, -0.96, 17.51], [-3.32, 5.75, 17.51], [-3.32, 5.75, 19.5], [-1.66, -0.96, 19.79], [-1.66, -0.95, 21.72], [-3.33, 5.76, 22.7], [-1.65, 6.69, 23.7], [-1.64, 6.7, 25.61], [-3.28, 5.75, 26.0], [-4.12, 4.27, 50.58], [-1.66, 4.76, 48.48], [-4.12, -2.44, 48.48], [-4.95, 1.91, 48.47], [-0.81, 0.45, 48.65], [-7.5, 1.46, 47.37], [-3.24, -0.02, 47.36], [-4.13, 4.29, 47.23], [-6.65, -2.97, 47.37], [-7.47, 1.42, 44.49], [-3.31, -0.02, 44.49], [-4.14, 4.29, 44.49], [-6.64, -2.9, 44.49], [-6.64, 3.81, 43.42], [-2.48, 2.38, 43.42], [-3.31, 6.69, 43.42], [-5.8, -0.5, 43.42], [-6.64, 3.82, 40.6], [-2.48, 2.38, 40.6], [-3.31, 6.69, 40.6], [-5.8, -0.5, 40.6], [-4.14, -2.42, 39.52], [-1.65, 4.77, 39.52], [-0.82, 0.46, 39.52], [-4.97, 1.9, 39.52], [-4.14, -2.42, 36.71], [-1.65, 4.77, 36.71], [-0.82, 0.46, 36.71], [-4.97, 1.9, 36.71], [-3.31, -0.02, 35.63], [-7.47, 1.42, 35.63], [-6.64, -2.9, 35.63], [-4.14, 4.29, 35.63], [-3.33, 0.03, 32.78], [-7.5, 1.47, 32.83], [-6.55, -2.9, 32.84], [-4.18, 4.26, 32.84], [-2.4, 2.43, 31.76], [-6.63, 3.8, 31.6], [-5.85, -0.47, 31.76], [-3.36, 6.66, 31.79], [-2.43, 3.05, 28.98], [-6.67, 3.8, 28.74], [-6.16, -0.79, 28.95], [-2.84, 6.45, 29.01], [-3.83, -2.23, 28.36], [-4.84, 1.59, 28.47], [-1.23, 0.6, 28.42]], "largest_force_eV_per_A": 0.077}, "notes_on_the_results": {"warnings": ["The slab of InSb carries a field, by which its levels are put 0.32 eV lower at the interface than in its middle. The values are less sure for that.", "Alone, the slab of InSb has states deep in its gap, as a face that isn't fully reconstructed does. Its bare levels, the dipole and the work may therefore be far from a real surface's, and so may the line-up where the crystals hardly bond.", "Spin–orbit coupling may close or invert InSb's gap, so its edges may be out by a few tenths of an eV.", "The joined cell has next to no gap in r²SCAN, so the offsets depend on how the states there are filled.", "The comparison with measurements had no search of the whole zone, and took every spin–orbit shift from r²SCAN, so it doesn't test how the edges of InSb are found here."], "why_null": "Values of bare_ionisation_energy_eV and bare_electron_affinity_eV that aren't known to be sound are left out."}, "run_times": ["structure search with the learned potential PET-MAD and D3 (174 atoms): 529 s on 16 vCPUs (AMD EPYC).", "r²SCAN+rVV10 potentials and edges of a bulk crystal in our DFT code, 2 runs (2 to 18 atoms): 5 to 10 s each on 16 vCPUs (AMD EPYC).", "HSE06 band edges of a bulk crystal in our DFT code, 2 runs (2 to 18 atoms): 6 to 8 s each on 16 vCPUs (AMD EPYC).", "r²SCAN+rVV10 relaxation of a slab in our DFT code, 7 runs (48 to 174 atoms): 61 to 1,162 s each on 16 vCPUs (Intel Xeon).", "r²SCAN+rVV10 single point of a slab in our DFT code, 7 runs (48 to 174 atoms): 73 to 619 s each on 16 vCPUs (Intel Xeon).", "HSE06 band edges of Al₅C₃N, at listed points and over the zone, in our DFT code (18 atoms): 11 s on 16 vCPUs (AMD EPYC).", "HSE06 band edges of InSb, at listed points and over the zone, in our DFT code (2 atoms): 8 s on 16 vCPUs (AMD EPYC).", "HSE06 band edges of InSb over the zone, without and with spin–orbit coupling, each started from r²SCAN, in our DFT code (2 atoms): 74 s on 16 vCPUs (Intel Xeon)."]}